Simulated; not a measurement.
{"property": "local vibrational modes of a defect", "host": "zinc-blende GaAs", "formula": "GaAs", "defect": "As on a site of Ga paired with S on a site of As", "symbol": "As_Ga–S_As", "charge": "+1", "space_group_of_the_host": "F-43m", "series": ["Local modes of S on a site of As paired with another defect, in zinc-blende GaAs", "Local modes of As_Ga–S_As in zinc-blende GaAs, by charge", "Local modes of As_Ga–S_As(+1) across hosts"], "method": "Every value is calculated by DFT, and not measured, in the plane-wave PAW program VASP 6.6.1, and is in the meta-GGA r²SCAN unless it's under another method's name. The cell has 64 sites, on the lattice of r²SCAN in our DFT code, with a shifted 2×2×2 k-mesh, a cutoff of 500 eV and the PAW files As_GW, Ga_d_GW and S_GW. Its charge has a uniform background, and its forces no correction for that. Each run began with a rough one in PBEsol, from neutral atoms, whose mismatch in charge can set off a BRMIX warning there. The form and spin that it starts from were the lowest at this charge in HSE06, in a search of many sites, shapes and spins in our DFT code, on an earlier build, in which this charge is stable for some Fermi levels. That leaves out states whose carrier spreads into the host's bands. Such a search misses a lower form in about 4% of cases. r²SCAN relaxed that start, and moved the light atom (S#1) by ±0.02 Å along three axes. The other force constants began as the perfect supercell's in r²SCAN, with guessed springs for new bonds. Those that a local mode needs were then calculated, by further moves along it, until at least 95% of it lay along calculated moves. That analysis is by our own code. To compare methods, r²SCAN, the screened hybrid HSE06 and the GGAs PBEsol and RPBE were each set to relax the defect in a cell of 64 sites with one k-point, and to move it there along the highest of those modes, up to three (only the highest of a degenerate set), allowing for a small change in their shape. All keep that one lattice. Each method's own would change its values. There is no dispersion term, spin–orbit coupling, temperature or zero-point expansion of the lattice.", "lab_check": "For modes of heavier atoms, r²SCAN passed a check against 45 measured lines in semiconductors, with none in an oxide. It found no mode for one. Its harmonic values of the rest were 2.0% off on average and 9% at worst, and its changes between defects in one host were 8% off, with the right sign in 269 of the 270 that were over 3%. HSE06 was about 2% off, and PBEsol and RPBE 3 to 4% too low. Over both H and heavier atoms, 45 isotope shifts were 4.6% off. Most of the measured lines were read in abstracts, reviews and tables, and no mode in a gap of the host's bands was among them.", "known_error": "No larger cell was tried in this host. In silicon, a cell of this size with this k-mesh mostly gave wavenumbers up to 3% lower than one of 216 sites, and another structure for H beside Pt or Ag. Harder PAW files at 950 eV changed 115 defects' modes by 0.5% on average and 7% at most. Moving every atom changed three defects' by at most 0.2%. A mode near a band's edge can count as local in one cell and not in another, and one can be missed if it's weakly localised, above all in a gap, or if it lies mostly on a displaced neighbour. Under 1,000 cm⁻¹ HSE06's values, which come from its forces, are now and then rough. ", "definitions": "A local mode here lies outside the perfect crystal's phonon bands (over 1% above their top, or in a gap and 2.5% clear of them), and has at least 30% of its kinetic energy on the light atoms and their neighbours. The defect's other atoms may have modes of their own, which are given apart, and only where they were calculated and lie over 2% above the bands. The point group is that of the atoms within about 3 Å of the defect, to 0.05 Å. Modes that it makes degenerate are given as one, at their mean, since the cell's shape and its k-points can split them, and can lower the point group too. Wavenumbers are harmonic unless they're called anharmonic, and are for each element's commonest isotope. Whether a mode shows in infrared absorption or Raman scattering isn't calculated. A light atom's force constants and own wavenumbers are with every other atom held, along its three principal axes, and aren't lines of a spectrum. Its quartiles are those of the wavenumbers among which its kinetic energy along that axis is shared once all atoms move. Inside the host's bands these are rough, since they rest mostly on the perfect crystal's force constants, and are no sharp lines. A small v is a vacancy.", "structure_in_r²SCAN": {"shape": "One S lies 0.61 Å from a 4-fold site of As, with 3 Ga at 2.35 Å and 1 As at 3.02 Å. One As lies on a 4-fold site of Ga, with 3 As at 2.49 Å and 1 S at 3.02 Å. Those two atoms are 3.02 Å apart.", "point_group": "C3v", "atoms_Å": {"S#1": "0.000 0.000 0.000", "Ga#2": "1.147 -1.702 1.147", "Ga#3": "1.147 1.148 -1.702", "Ga#4": "-1.702 1.147 1.147", "As#5": "-1.744 -1.745 -1.743"}, "largest_force_left_eV/Å": 0.009}, "electrons_in_r²SCAN": {"net_spin_μB": 0, "least_gap_within_one_spin_at_the_k_point_eV": 1.39, "energies_of_other_net_spins_above_it_unrelaxed_with_64_sites_and_one_k_point_eV": {"2 μB": 1.59}}, "top_of_the_host's_phonon_bands_in_r²SCAN": "285 cm⁻¹, from the force constants of a perfect cell of 216 sites. Those lack the long-range field of the longest longitudinal optical waves, which may lie higher, or in a gap. Without that field a gap among the optical bands can also close, and a mode in it then isn't listed.", "local_modes": [{"r²SCAN_wavenumber_cm⁻¹": 319, "degeneracy": 2, "split_in_this_cell_into_cm⁻¹": [319, 319], "lies": "12% above the host's phonon bands", "shares_of_its_kinetic_energy": {"S#1": 0.77, "Ga#2": 0.06, "Ga#4": 0.06, "Ga#3": 0.05}, "isotopes_in_r²SCAN": [{"change": "³⁴S in place of ³²S at S#1", "wavenumber_cm⁻¹": 312, "shift_cm⁻¹": -7.3}], "by_method_with_64_sites_and_one_k_point_cm⁻¹": {"r²SCAN": 314, "HSE06": 318, "PBEsol": 301, "RPBE": 310}, "methods'_range_as_%_of_their_mean": 5.2}], "light_atoms_in_r²SCAN": [{"atom": "S#1", "neighbours_Å": {"Ga#2": 2.351, "Ga#3": 2.352, "Ga#4": 2.352}, "principal_axes": [{"axis": "0.68 -0.73 0.04", "force_constant_eV/Å²": 9.98, "own_wavenumber_cm⁻¹": 291, "quartiles_cm⁻¹": [320, 320, 320]}, {"axis": "0.45 0.37 -0.82", "force_constant_eV/Å²": 9.97, "own_wavenumber_cm⁻¹": 291, "quartiles_cm⁻¹": [320, 320, 320]}, {"axis": "-0.58 -0.58 -0.58", "force_constant_eV/Å²": 3.27, "own_wavenumber_cm⁻¹": 167, "quartiles_cm⁻¹": [150, 180, 180]}]}], "bonds_by_method_with_64_sites_and_one_k_point_Å": {"mean from S#1 to Ga#2, Ga#3 and Ga#4": {"r²SCAN": 2.355, "HSE06": 2.352, "PBEsol": 2.362, "RPBE": 2.364}}, "host_crystal": {"primitive_cell_Å": ["2.8340 -2.8341 0.0000", "-2.8340 0.0000 -2.8340", "2.8340 2.8341 0.0000"], "supercell_matrices": {"64 sites": [[2, 4, 2], [2, 0, 2], [2, 0, -2]]}}, "run_times": ["r²SCAN relaxation, force constants and local modes, in VASP, in the small cell, on a 2×2×2 k-mesh (64 atoms): 3,127 s on 32 vCPUs (AMD EPYC).", "r²SCAN relaxation and displacements, in VASP, in the small cell (64 atoms): 654 s on 16 vCPUs (AMD EPYC).", "HSE06 relaxation and displacements, in VASP, in the small cell (64 atoms): 1,271 s on 32 vCPUs (Intel Xeon).", "PBEsol relaxation and displacements, in VASP, in the small cell (64 atoms): 232 s on 16 vCPUs (AMD EPYC).", "RPBE relaxation and displacements, in VASP, in the small cell (64 atoms): 392 s on 16 vCPUs (AMD EPYC).", "r²SCAN single point at another spin, in VASP, in the small cell (64 atoms): 164 s on 32 vCPUs (AMD EPYC)."]}